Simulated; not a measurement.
{"formula": "RuPd7", "space_group": "Fm-3m", "property": "orbital make-up of the electronic states", "method": {"name": "r²SCAN, with Löwdin's projections of the states", "program": "our DFT code", "known_error": "In our tests on 61 crystals, our DFT code and VASP agreed within 0.05 eV on a centre and 1 point on a share nine times in ten, but another choice of orbitals often changes a share by 10 to 60% of itself, and typically moves a centre by 0.1 eV, or by 0.3 for an early metal's d and 0.7 for a metal's p."}, "notes": ["Our DFT code projects the states on free atoms' orbitals, made orthogonal by Löwdin's method, and our own script averages over energy, so counts and shares are approximate.", "A shell's centre is the mean energy of the middle 80% of its filled states, over all its element's atoms, and its marks are the means around their 10% and 90% points. Its count includes its share of the bonds, so a formally empty shell has one too.", "Energies are from the Fermi level, and states are counted down to −12 eV. A shell may have gaps between its marks, so its centre is a mean and needn't be a level. Weight in a distant band can pull a mark far out, and the centre too.", "Densities of states are of both spins, and are converged to about 5%, except beside narrow peaks and in dips. Those at the Fermi level are averaged over about 0.1 eV, so beside a steep edge they take in its tail.", "The rest of the states lies in shells that aren't named, such as most elements' outer s, or in no orbital, as between the atoms. Most metals' empty p shells aren't projected on, so their neighbours' counts and shares take in part of that weight.", "The remaining notes are on the crystal's structure and ground state.", "r²SCAN can give a metal moments that are too large, or that the real one lacks, and can choose the wrong order."], "caution": "The crystal's structure or ground state is in some doubt; see the notes after the results.", "structure": {"cell": {"a": 7.812}, "sites": [["Ru", "4a", 0, 0, 0], ["Pd", "4b", 0.5, 0.5, 0.5], ["Pd", "24d", 0, 0.25, 0.25]], "relaxed_in": "r²SCAN", "starting_structure": "a guess, made by putting other elements into a known structure and scaling its cell"}, "values": {"filled_shells": {"Ru 4d": {"electrons_per_atom": 6.9, "centre_eV": -2.88, "lower_mark_eV": -5.1, "upper_mark_eV": -0.6}, "Pd 4d": {"electrons_per_atom": 9.3, "centre_eV": -2.66, "lower_mark_eV": -4.8, "upper_mark_eV": -0.5}}, "states_at_the_fermi_level_per_eV_per_atom": 1.34, "mean_states_per_eV_per_atom_in_ranges_from_the_fermi_level": {"−1.5 to 0 eV": 1.65, "−0.3 to 0 eV": 1.9, "0 to 0.3 eV": 0.99, "0 to 1.5 eV": 0.61}, "shares_at_the_fermi_level_percent": {"Pd 4d": 83, "Ru 4d": 11, "the rest": 6}, "states_at_the_fermi_level_per_eV_per_atom_of_its_element": {"Ru 4d": 1.21, "Pd 4d": 1.27}}, "ground_state": {"method": "r²SCAN", "program": "our DFT code", "energy_above_hull_meV_per_atom": 89, "magnetic_order": "antiferromagnetic", "kind_of_order_is_decided_in_this_method": false}, "notes_on_the_results": {"notes": ["Within 1.5 eV of the Fermi level the density of states, per eV and atom and averaged over about 0.1 eV, is highest (1.98) at −0.20 eV. Within 1.5 eV of the Fermi level it is lowest (0.23) at the upper end of that range.", "The remaining notes are on the crystal's structure and ground state.", "The magnetic order is undecided, since the lowest states are too close to rank with confidence.", "In its magnetic order, a distortion strains the crystal by up to 0.5%, which is averaged out in the structure that is given.", "The ground state leaves out spin–orbit coupling, which is strong on Ru, and can change or remove the moments, and with them the order and any gap."]}, "run_times": {"this_property": ["Our DFT code, r²SCAN single point with density of states (16 atoms, 245 k-points, 1,296-point k-mesh for the density of states, spin-polarised): 79 s on 16 vCPUs (AMD EPYC)."]}}